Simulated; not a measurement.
{"series": "Single impacts of H on a monolayer of WS₂, along the normal, aimed at a point 0.1 Å from the highest W atom", "what_changes": "the impact's energy", "about": "These values are gathered from the members' own records, and the series may have further members that aren't given here. A pair of members is compared in the methods that have both. The methods disagree on it if two put it in opposite orders, each by more than any stated margin, and it's otherwise too close to tell if one is within that margin. Signs are counted likewise. A percentage is null where the mean size is within the margin. Agreement between methods doesn't show that they're right.", "quantities": [{"quantity": "the share of its energy that the projectile takes away, in %", "methods_and_checks": ["Each value is from one trajectory of a neutral atom into a slab at rest, by Born–Oppenheimer dynamics in VASP in the functional that is named. It hasn't been checked against measurements. The periodic cells are small, which can change what leaves and the damage. Such cells were tested against much larger ones with Ar, on a learned potential. Where either cell lost an atom off its top, both lost as many in about 70%. The counts of broken bonds differed by 28% of their mean. Bonds are judged by distance."], "members": [{"member": "5 eV", "note": "In r²SCAN: The H is reflected, and keeps 4.52 eV (90.3% of its energy). Nothing else leaves within 87 fs. No bond is left broken or new. Its own record lists a doubt.", "r²SCAN": 90.3}, {"member": "25 eV", "note": "In r²SCAN: The H is reflected, and keeps 24.46 eV (97.8% of its energy). Nothing else leaves within 75 fs. No bond is left broken or new. Its own record lists a doubt.", "r²SCAN": 97.8}]}, {"quantity": "the projectile's greatest depth beneath the host's highest atom, in Å", "methods_and_checks": ["Each value is from one trajectory of a neutral atom into a slab at rest, by Born–Oppenheimer dynamics in VASP in the functional that is named. It hasn't been checked against measurements."], "members": [{"member": "5 eV", "note": "Its own record lists a doubt.", "r²SCAN": 0.41}, {"member": "25 eV", "note": "Its own record lists a doubt.", "r²SCAN": 0.75}]}, {"quantity": "the greatest kinetic energy of any of the slab's atoms, in eV", "methods_and_checks": ["Each value is from one trajectory of a neutral atom into a slab at rest, by Born–Oppenheimer dynamics in VASP in the functional that is named. It hasn't been checked against measurements."], "members": [{"member": "5 eV", "note": "Its own record lists a doubt.", "r²SCAN": 0.11}, {"member": "25 eV", "note": "Its own record lists a doubt.", "r²SCAN": 0.54}]}, {"quantity": "the potential energy at the step with the greatest force on the projectile, in eV", "methods_and_checks": ["Single points in VASP on structures from one r²SCAN trajectory for each member, counted from the slab at rest and the projectile far away. All the methods share those structures, and what an impact leaves is partly chance, so their agreement doesn't make a jump between members a trend. No such energy has been checked against a measurement."], "members": [{"member": "5 eV", "note": "Its own record lists a doubt.", "r²SCAN": 4.95, "r²SCAN+rVV10": 4.92, "PBEsol": 4.74, "RPBE": 5.22}, {"member": "25 eV", "note": "Its own record lists a doubt.", "r²SCAN": 24.43, "r²SCAN+rVV10": 24.41, "PBEsol": 24.35, "RPBE": 24.85}], "agreement": {"margin": 0.2, "all methods": {"on_each_member's_sign": {"agree": 2, "disagree": 0}, "on_each_pair's_order": {"agree": 1, "disagree": 0}}, "r²SCAN+rVV10 against r²SCAN": {"on_each_member's_sign": {"agree": 2, "disagree": 0}, "on_each_pair's_order": {"agree": 1, "disagree": 0}, "mean_difference": -0.025, "mean_absolute_difference_as_percent_of_the_mean_size": 0.2, "mean_absolute_difference_in_changes_between_members_as_percent_of_their_mean_size": 0.1}, "PBEsol against r²SCAN": {"on_each_member's_sign": {"agree": 2, "disagree": 0}, "on_each_pair's_order": {"agree": 1, "disagree": 0}, "mean_difference": -0.145, "mean_absolute_difference_as_percent_of_the_mean_size": 1.0, "mean_absolute_difference_in_changes_between_members_as_percent_of_their_mean_size": 0.7}, "RPBE against r²SCAN": {"on_each_member's_sign": {"agree": 2, "disagree": 0}, "on_each_pair's_order": {"agree": 1, "disagree": 0}, "mean_difference": 0.345, "mean_absolute_difference_as_percent_of_the_mean_size": 2.3, "mean_absolute_difference_in_changes_between_members_as_percent_of_their_mean_size": 0.8}}}]}